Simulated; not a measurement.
{"material": "Fm-3m Ir(111) on R-3m Sr₃V₂O₈(0001)", "family": "metals on semiconductors and insulators", "design": {"substrate": "Sr3V2O8", "film": "Ir", "fit": 1}, "method": "One abrupt interface between two stoichiometric slabs in vacuum, at 0 K, with the film strained to the substrate. Indices are on the axes of each space group's standard setting. Each crystal was relaxed beforehand in r²SCAN+rVV10 in VASP. The learned potential PET-MAD ranked its faces and endings, and with D3 chose the arrangement, and but for magnetic metals and some other magnets set the film's thinning and inner displacements and each slab's far face, which DFT holds as they are. r²SCAN+rVV10 in our DFT code (PAW, 480 eV, dipole correction) relaxed up to 6 Å on each side of the interface, and the same atoms of each slab alone, for up to three pairs of endings. The values are those of the pair with the highest work of separation less the cost of its two cuts, which is the potential's less what the bare slabs gain in DFT. Band edges are those of the unstrained bulk crystals in HSE06, plus any spin–orbit shift from r²SCAN in VASP, lined up by the atoms' potentials in each slab's middle, and followed to the interface along any field there.", "check_against_measurements": {"summary": "The barriers were compared with published measurements on 249 pairs, whatever face was measured and with a pair's two barriers related by its measured gap, and were 0.45 eV off for electrons and 0.53 for holes (root mean square), with the largest misses on wide gaps. Their differences between two substrates under one metal beat predicting none, though for electrons only narrowly without the gaps of over 5 eV, but those between two metals on one substrate didn't: they were 0.44 eV off against 0.38, though 70% of those measured at 0.2 eV or more had the right sign. The works were compared with those of 62 pairs, mostly from liquid drops on ceramics or glass and then raised by 28% (the median by which the solid metals' calculated surface energies exceed their liquids' measured surface tensions), and were 0.76 J/m² too high on average, most of all on nitrides, SiC and diamond, and their differences were worse than predicting none (1.04 against 0.54 J/m²). The dipole is unchecked. Where two metals' barriers were calculated to differ by 0.65 eV or more, the measured difference was typically a third of that, so a ranking of metals is the calculation's, and may not hold in real contacts. The 25 electron barriers that were calculated at 0.6 eV or less, with 1.5 eV or more for holes, were 0.5 eV too low on average. About a fifth of the library was added after this comparison: most of its magnets, ordered alloys and semimetals, every crystal of over 24 atoms, and those with Pr, Nd or a noble gas. Eleven electron barriers with those metals, seven of them Cr's, were then 0.77 eV off, or 0.43 without Cr on BN, which was 2.2 eV too low. Three more were stopped unfinished.", "properties": {"electron barrier": {"bar": "missed, with an error in a change of substrate of 0.63 eV, against a bar of 0.40 and 1.31 for predicting no change", "least_change_taken_as_resolved": "0.65 eV"}, "hole barrier": {"bar": "missed, with an error in a change of substrate of 0.80 eV, against a bar of 0.40 and 1.71 for predicting no change", "least_change_taken_as_resolved": "0.8 eV"}}, "failed": {"a barrier's change between two metals on one substrate": "an error of 0.44 eV, against a bar of 0.40 and 0.38 for predicting no change", "work of separation": "an error in a change of 1.04 J/m², against a bar of 0.45 and 0.54 for predicting no change"}}, "known_limit": "Against measurements of liquid metals on crystals with a gap, this method's works of separation did worse than predicting no change. They are those of ideal, clean faces, and can be many times the measured ones, above all on diamond, SiC and nitrides. Our DFT code often warns that a k-mesh, which is shifted off Γ, lacks the crystal's symmetry. For 107 bulk crystals with that warning, the HSE06 gaps were within 0.1 eV of VASP's. Its effect on the slabs is untested.", "warnings": ["Nothing tests how far the two crystals would react in time, or whether this interface could be grown. Other faces, endings or oxygen contents can give very different values."], "substrate": {"formula": "Sr3V2O8", "space_group": "R-3m", "lattice_lengths_A": [5.579, 5.579, 20.135], "face": "(0001)", "cells_in_the_ending": 1, "outer_planes_before_relaxing": "Sr, O₃ at 0.6 Å, V at 1.2 Å, SrO at 2.5 Å", "on_the_relaxed_bare_face": "each element's outermost atom lies at a depth of 0.0 Å for Sr, 0.2 Å for O and 1.0 Å for V", "hse06_gap_eV": 5.23, "r2scan_rvv10_gap_without_spin_orbit_coupling_eV": 4.06, "spin_orbit_coupling_included": true, "bare_ionisation_energy_eV": 5.38, "bare_electron_affinity_eV": 0.14}, "film": {"formula": "Ir", "space_group": "Fm-3m", "lattice_lengths_A": [3.833, 3.833, 3.833], "face": "(111)", "cells_in_the_ending": 1, "outer_planes_before_relaxing": "Ir, Ir at 2.2 Å", "note": "The lattice lengths are the unstrained crystal's, and the bare levels the strained film's.", "bare_work_function_eV": 5.57}, "fit": "4 cells of Ir(111) on 1 of Sr₃V₂O₈(0001), with [01-1] along [1-210], in 27.0 Å² and 63 atoms; the film is strained by +2.9% and +2.9% in the plane and −1.3% along its normal", "values": {"electron_barrier_eV": 1.66, "hole_barrier_eV": 3.58, "work_of_separation_J_per_m2": 0.81, "shortest_distance_across_A": 2.21, "interface_dipole_eV": 3.77}, "standard_errors": {}, "definitions": {"electron_barrier_eV": "The substrate's conduction edge less the Fermi level.", "hole_barrier_eV": "The Fermi level less the substrate's valence edge.", "work_of_separation_J_per_m2": "The energy to part the interface into two relaxed slabs, with the film still strained.", "shortest_distance_across_A": "The shortest distance between an atom of the substrate and one of the film.", "interface_dipole_eV": "How far joining raises the film's levels against the substrate's, from where a common vacuum level puts them."}, "search": ["the learned potential PET-MAD, with D3's dispersion, relaxed 32 placings, and has a work of separation of 0.92 J/m² for this one", "Sr₃V₂O₈ ends, before relaxing and in one cell of its face, in Sr, O₃ at 0.6 Å, V at 1.2 Å, SrO at 2.5 Å"], "other_endings": [], "bonding": "shortest distance across 2.21 Å (Ir–O, the film's atom first); contacts within 1.17 times their covalent radii and 0.7 Å of both atoms' shortest: Ir–O 3.7 per nm² at 2.21 Å, Ir–Sr 3.7 per nm² at 2.85 Å", "structure": {"cell_A": [[5.579, 0.0, 0.0], [-2.789, 4.831, 0.0], [0.0, 0.0, 44.8]], "symbols": "Sr O O O V O Sr O V O O O Sr Sr O O O V O Sr O V O O O Sr Sr O O O V O Sr O V O O O Sr Ir Ir Ir Ir Ir Ir Ir Ir Ir Ir Ir Ir Ir Ir Ir Ir Ir Ir Ir Ir Ir Ir Ir Ir", "substrate_atoms": 39, "positions_from_the_learned_potential_A": [[5.48, 0.01, 6.52], [4.23, 2.18, 6.95], [1.51, 2.73, 7.15], [2.42, 0.12, 6.76], [2.74, 1.61, 7.53], [-2.6, 4.67, 8.8], [-0.16, 3.41, 8.94], [2.88, 1.29, 9.21], [5.57, 0.0, 10.48], [1.4, 3.99, 11.01], [-1.42, 4.08, 11.15], [-0.07, 1.63, 10.97], [2.79, 1.61, 11.62], [0.0, 3.22, 13.04], [1.4, 0.81, 13.64], [4.18, 0.81, 13.64], [2.79, 3.22, 13.64], [2.79, 4.83, 14.22], [-0.0, 3.22, 15.45], [2.79, 1.61, 15.68], [2.79, 4.83, 15.92], [-0.0, 3.22, 17.15], [4.18, 2.42, 17.73], [1.4, 2.42, 17.73], [2.79, 0.0, 17.73], [2.79, 4.83, 18.33], [2.79, 1.61, 19.75], [1.4, 3.87, 20.18], [-1.35, 4.17, 20.42], [-0.21, 1.58, 20.37], [-0.01, 3.2, 20.87], [3.05, 2.08, 22.4], [2.53, 4.67, 22.34], [0.34, 3.28, 22.52], [2.7, 1.49, 23.99], [1.36, 0.47, 24.05], [4.03, 0.57, 24.48], [2.52, 2.78, 25.16], [-0.18, 3.2, 24.78], [2.52, 4.27, 38.28], [-0.27, 1.05, 36.16], [3.91, 0.24, 33.98], [2.52, 4.27, 31.79], [-0.27, 1.02, 29.65], [3.93, 0.25, 27.46], [1.12, 1.86, 38.28], [1.12, 3.46, 36.16], [-0.28, 2.66, 33.98], [1.13, 1.86, 31.76], [1.15, 3.47, 29.59], [-0.28, 2.6, 27.57], [-0.27, 4.27, 38.28], [2.52, 1.05, 36.16], [1.12, 0.24, 33.98], [-0.27, 4.27, 31.75], [2.52, 1.07, 29.56], [1.11, 0.25, 27.48], [3.91, 1.86, 38.28], [-1.67, 3.46, 36.16], [2.51, 2.66, 33.98], [3.91, 1.86, 31.76], [-1.7, 3.47, 29.6], [2.52, 2.67, 27.32]], "relaxed_positions_A": [[5.48, 0.01, 6.52], [4.23, 2.18, 6.95], [1.51, 2.73, 7.15], [2.42, 0.12, 6.76], [2.74, 1.61, 7.53], [-2.6, 4.67, 8.8], [-0.16, 3.41, 8.94], [2.88, 1.29, 9.21], [5.57, 0.0, 10.48], [1.4, 3.99, 11.01], [-1.42, 4.08, 11.15], [-0.07, 1.63, 10.97], [2.79, 1.61, 11.62], [0.0, 3.22, 13.04], [1.4, 0.81, 13.64], [4.18, 0.81, 13.64], [2.79, 3.22, 13.64], [2.79, 4.83, 14.22], [0.0, 3.22, 15.45], [2.79, 1.61, 15.68], [2.79, 4.83, 15.92], [0.0, 3.22, 17.15], [4.18, 2.42, 17.73], [1.4, 2.42, 17.73], [2.79, 0.0, 17.73], [2.79, 4.83, 18.33], [2.79, 1.61, 19.75], [1.41, 3.85, 20.16], [-1.33, 4.19, 20.4], [-0.23, 1.57, 20.34], [-0.01, 3.2, 20.85], [3.04, 2.06, 22.36], [2.54, 4.66, 22.33], [0.33, 3.27, 22.49], [2.71, 1.48, 23.96], [1.36, 0.46, 24.03], [4.04, 0.56, 24.44], [2.55, 2.78, 25.12], [-0.18, 3.17, 24.77], [2.51, 4.3, 38.26], [-0.28, 1.08, 36.14], [3.91, 0.27, 33.96], [2.52, 4.29, 31.78], [-0.27, 1.04, 29.65], [3.95, 0.28, 27.46], [1.12, 1.88, 38.26], [1.12, 3.49, 36.14], [-0.28, 2.69, 33.96], [1.13, 1.88, 31.76], [1.16, 3.5, 29.59], [-0.25, 2.62, 27.57], [-0.27, 4.3, 38.26], [2.51, 1.08, 36.14], [1.12, 0.27, 33.96], [-0.27, 4.29, 31.76], [2.53, 1.09, 29.57], [1.13, 0.28, 27.47], [3.91, 1.88, 38.26], [-1.67, 3.49, 36.14], [2.51, 2.69, 33.96], [3.91, 1.88, 31.76], [-1.7, 3.49, 29.58], [2.54, 2.68, 27.33]], "largest_force_eV_per_A": 0.07}, "run_times": ["structure search with the learned potential PET-MAD and D3 (63 atoms): 208 s on 16 vCPUs (AMD EPYC).", "r²SCAN+rVV10 potentials and edges of a bulk crystal in our DFT code (13 atoms): 11 s on 16 vCPUs (AMD EPYC).", "HSE06 band edges of a bulk crystal in our DFT code (13 atoms): 22 s on 16 vCPUs (AMD EPYC).", "r²SCAN+rVV10 relaxation of a slab in our DFT code, 3 runs (24 to 63 atoms): 36 to 213 s each on 16 vCPUs (AMD EPYC, Intel Xeon).", "r²SCAN+rVV10 single point of a slab in our DFT code, 3 runs (24 to 63 atoms): 26 to 226 s each on 16 vCPUs (AMD EPYC, Intel Xeon)."]}